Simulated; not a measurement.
{"film": "amorphous Ga–Zn oxide (Ga:Zn = 1:5)", "defect": "an added O₂ molecule", "series": "O₂ molecules in amorphous Ga–Zn oxide (Ga:Zn = 1:5), from site to site", "method": "Plane-wave PAW DFT in our DFT code, at the one k-point (¼, ¼, ¼) and at the film's own fixed lattice. r²SCAN found the structures, with the middle of a smooth cutoff at 330 eV in the searches and then at 540 eV. HSE06, DD-PBE0 and HISS are single points at those structures, at 510 eV. DD-PBE0 has 1/ε∞ = 0.288 of exact exchange, by the film's calculated ε∞, and HISS is a double range-separated hybrid. An even number of electrons was relaxed without spin, and then tested for a lower magnetic state in r²SCAN, but not in the hybrids. \"HSE06, relaxed\" is no single point, but has each structure converged again in HSE06. At each charge DFT relaxed starting structures about the site. Where a first round of those gave a form of the wanted sort, with an even number of electrons, a learned potential proposed more. The lowest form of that sort was taken, which needn't be the lowest in the cell. Where hops were searched, it then settled, step by step, into any lower minimum that it reaches with its charge kept, either over less than 0.2 eV or, if that minimum is no hop away, by a way no higher than its lowest hop. The film wasn't annealed about it. The two added O stay bonded: as a molecule at 0, a superoxide at −1 and a peroxide at −2. Unlike other even forms, the molecule was relaxed with spin, as a triplet, and has to keep at least 1.4 of its spin of 2 on its own atoms. Two separate added O may lie lower, and so may the charge −4, as two oxide ions. The first starts lay within about 3.5 Å of the chosen O, and were followed wherever they relaxed to. No dispersion correction was added, which would lower a molecule's energy in the film. Its turning and rattling are treated as harmonic vibrations, which is crude in a wide void. A hop moves the defect by over 1.5 Å, or changes which anions are bonded to each other. It keeps its charge all the way, and in r²SCAN has a barrier back of at least 0.15 eV. Ways on which the charge leaves for a band weren't aimed at, and don't count. A hop may only cross the void that it's in, and leaving that can take several times as much, so the lowest doesn't show how mobile it is. It starts beside its cell's widest void, so the barriers to leaving that are probably higher than those between narrower places. Only the triplet's moves to other voids were aimed at, and at most sites only to those in which the molecule has at least 1.6 of its spin. That shuts out narrow voids, and any where it shares its spin with the film's O. A way counts if it keeps 1.4 at every minimum, though it may have less at a saddle. Splitting, or bonding to the film's O as a singlet, may be easier. A hop's barrier is r²SCAN's highest saddle over the start, with no zero-point energy or correction for images. Where it has several, those within 0.1 eV of that one were tested too, and some lower ones, as where its prefactor is large. Its rate adds the waiting time over any of them that lengthens the wait by a quarter or more in some method. An untested one may still be the slowest. A rate is along that one way, and counts no time in any minimum but the start. A hop's end may fall further. A single hop may be undone, so these aren't the activation energies of diffusion. Climbing-image nudged elastic bands (NEBs) ran towards the likeliest neighbouring minima. A saddle was sought at each hump, and any that converged was relaxed down both sides, until saddles, or NEBs with no hump, joined the two ends, or a few rounds had run. The lowest hops found are given, with each sort of end in turn. Rates are from harmonic transition-state theory with quantum modes and no thermal expansion, times Skodje and Truhlar's tunnelling factor for a parabolic barrier. A prefactor is one saddle's rate divided by exp(−barrier/kT), so it includes the zero-point energy, which the barrier leaves out. Every method's rate has r²SCAN's prefactor, in which any other mode within 15 cm⁻¹ of zero counts as 15. The modes are the whole cell's, at the lower cutoff. Structures and charges are r²SCAN's. A way that was still unjoined after a few rounds of NEBs was dropped, unless those put it under every joined hop, in which case more were run. In, Ga and Zn count as bonded to O, F or N within 2.65, 2.35 and 2.5 Å, and to Cl within 0.35 more. Two anions are bonded within 2.1 Å, or 2.3 with Cl. A metal's count of O leaves out an added O₂. Its bond to O is broken or made if it passes that length by 0.15 Å on both sides.", "film's_making": "The film is modelled by 7 cubic, periodic and stoichiometric cells of 150 atoms, with no surface and no hydrogen of their own. A learned potential cooled each from a melt, at 30 K/ps from 1,900 to 700 K, at no pressure. Most compositions were cooled more slowly, but those like this one then tend to crystallise. 1 more of this film's cells was dropped for beginning to crystallise. r²SCAN relaxed the cells to zero pressure, though a cube keeps a shear stress of about 1 GPa, and aged them: it put a vacancy (neutral, and +2) or a proton at each O, or a hydride beside each metal atom, relaxed, undid that and relaxed again, and kept any form that was over 0.04 eV lower with no O–O or metal–metal bond. A wider search can still find lower ones. A sputtered or ALD film isn't made so, and its structure may differ.", "known_errors": "At 14 sites of seven such defects in two compositions, r²SCAN's search was repeated with about twice the starts and paths. Two, of F and Cl in an O's place, found lower starts and hadn't ended. Of the others' 14 lowest barriers, eight stayed within 0.05 eV, and six fell, by 3 to 23%, so a lower hop is often missed. Converged again in cells four times as large, in r²SCAN at the lower cutoff, 13 barriers moved by 0.06 eV (root mean square; 4% of their mean), and one of them by about 20%. Another, which moves 26 atoms, didn't converge there. At the same structures, 94 r²SCAN barriers, none of them O₂'s, differed in VASP by 0.05 eV (root mean square; 4% of their mean), and the oxide ion's by 9%. Against the RPA at the same structures, 131 barriers of F, Cl, N₂ and the oxide ion differed by 8% in r²SCAN, 4% in HSE06, 5% in DD-PBE0 and 14% in HISS (root mean squares, over their mean of 1.3 eV). These defects' prefactors weren't tested, and nor was the harmonic approximation.", "lab_check": "We know of no measured barrier or rate that is surely this defect's, so these values are unchecked.", "cell": {"atoms": "Ga12 Zn60 O78", "side_Å": 12.34, "film's_density_g/cm³": 5.27}, "site": "cell 5, site 83, an O that was chosen beside its cell's widest void", "charges": [{"charge": "0", "start": {"it_is": "a triplet O₂ molecule", "bonds": ["O–O at 1.228 Å"], "its_anions": [{"atom": "O", "its_metals_(and_how_many_O_each_has)": "none", "Bader_charge_e": -0.1, "spin": 0.86}, {"atom": "O", "its_metals_(and_how_many_O_each_has)": "Zn at 2.47 Å (5 O)", "Bader_charge_e": -0.16, "spin": 0.79}]}, "other_charges'_lowest_forms,_with_electrons_at_the_conduction_edge": {"−1": {"away_Å": 6.4, "over_this_start,_with_that_move_but_no_barrier_eV": {"r²SCAN": -0.53, "HSE06": -0.96, "DD-PBE0": -1.43, "HISS": -1.43, "HSE06, relaxed": -0.93}}, "−2": {"away_Å": 5.8, "over_this_start,_with_that_move_but_no_barrier_eV": {"r²SCAN": -1.33, "HSE06": -2.06, "DD-PBE0": -2.99, "HISS": -3.02, "HSE06, relaxed": -2.04}}}, "search": "12 relaxations at neighbouring places, 4 NEBs and 6 saddles, some of which may be the same", "hops": [{"hop": "O₂ moves to another place", "its_move_Å": 5.04, "saddles_on_the_way": 1, "film's_change": {"furthest_move": "O by 5.07 Å", "move_over_0.5_Å": "3 O", "bonds_broken": "1 Zn–O"}, "saddle": {"its_unstable_mode_moves_most": "O", "bonds": ["O–O at 1.262 Å"], "its_anions": [{"atom": "O", "its_metals_(and_how_many_O_each_has)": "Zn at 2.21 Å (4 O), Zn at 2.43 Å (4 O)", "Bader_charge_e": -0.15, "spin": 0.8}, {"atom": "O", "its_metals_(and_how_many_O_each_has)": "Zn at 2.21 Å (3 O), Zn at 2.45 Å (4 O)", "Bader_charge_e": -0.22, "spin": 0.72}], "moving_O's_metals": "Zn at 2.21 Å (3 O), Zn at 2.45 Å (4 O)", "atoms_within_3.5_Å_of_the_moving_O_xyz": "O 0.00 0.00 0.00; O -0.84 0.88 -0.34; Zn -1.00 -1.78 -0.84; O 1.57 -0.65 -1.64; Zn -1.75 0.52 1.64; O 0.20 1.35 2.08; Zn 0.69 1.09 -2.22; O -2.37 -0.95 0.30; Ga 1.37 2.21 0.88; O 0.96 2.60 -0.89; O 2.95 1.30 0.41; Zn 2.23 -2.28 -0.69; O -1.06 1.48 -2.85; O -0.83 -1.84 -2.77", "imaginary_wavenumber_cm⁻¹": 130}, "end": {"it_is": "a triplet O₂ molecule", "bonds": ["O–O at 1.231 Å"], "its_anions": [{"atom": "O", "its_metals_(and_how_many_O_each_has)": "Zn at 2.47 Å (4 O), Zn at 2.49 Å (4 O)", "Bader_charge_e": -0.12, "spin": 0.84}, {"atom": "O", "its_metals_(and_how_many_O_each_has)": "Zn at 2.37 Å (4 O)", "Bader_charge_e": -0.17, "spin": 0.77}]}, "end_over_the_start_eV": {"r²SCAN": 0.17, "HSE06": 0.2, "DD-PBE0": 0.21, "HISS": 0.26, "HSE06, relaxed": 0.19}, "barrier_eV": {"r²SCAN": 2.13, "HSE06": 2.29, "DD-PBE0": 2.33, "HISS": 2.48, "HSE06, relaxed": 2.27}, "barrier's_range_across_methods": {"eV": 0.35, "percent_of_their_mean": 15}, "zero-point_change_eV": -0.01, "rates": {"100 °C": {"prefactor_THz": 3.7, "log10_of_the_rate_per_second": {"r²SCAN": -16.2, "HSE06": -18.3, "DD-PBE0": -18.9, "HISS": -21.0, "HSE06, relaxed": -18.1}, "range_in_decades": 4.8}, "250 °C": {"prefactor_THz": 3.4, "log10_of_the_rate_per_second": {"r²SCAN": -8.0, "HSE06": -9.5, "DD-PBE0": -9.9, "HISS": -11.4, "HSE06, relaxed": -9.3}, "range_in_decades": 3.4}, "400 °C": {"prefactor_THz": 3.2, "log10_of_the_rate_per_second": {"r²SCAN": -3.4, "HSE06": -4.6, "DD-PBE0": -4.9, "HISS": -6.1, "HSE06, relaxed": -4.5}, "range_in_decades": 2.6}}, "notes": ["At the saddle, the program warns of unconfirmed_state in r²SCAN."]}], "notes": ["r²SCAN's search found a way at about 0.92 eV on which its charge or spin doesn't stay in place, and which isn't counted.", "In r²SCAN, HSE06, DD-PBE0, HISS and relaxed HSE06, another charge's lowest form lies under the top of every hop that was found, so it may sooner change its charge in a film that has free electrons. Doing so in place may take more."]}], "note_on_the_runs": "A run of rough relaxations has up to four, with the time of all and the steps of the longest.", "run_times": ["rough r²SCAN relaxations of a search, in our DFT code, 3 runs (152 atoms): 503 to 859 s each on 8 vCPUs (AMD EPYC, AMD EPYC 9755, Intel Xeon).", "rough r²SCAN bands, with their saddles and descents, in our DFT code, 4 runs (152 atoms): 2,020 to 6,155 s each on 8 vCPUs (AMD EPYC, AMD EPYC 9755, Intel Xeon).", "r²SCAN saddle search and single point, in our DFT code (152 atoms): 465 s on 16 vCPUs (AMD EPYC).", "single points in HSE06, DD-PBE0, HISS, with the search for lower states, in our DFT code (152 atoms): 6,658 s on 32 vCPUs (Intel Xeon).", "HSE06 saddle search and single point, in our DFT code (152 atoms): 110 s on one H100.", "r²SCAN relaxation and single point, in our DFT code (152 atoms): 523 s on 16 vCPUs (AMD EPYC).", "single points in HSE06, DD-PBE0, HISS, with the search for lower states, in our DFT code (152 atoms): 345 s on one H100.", "HSE06 relaxation and single point, in our DFT code (152 atoms): 1,352 s on 32 vCPUs (Intel Xeon).", "the whole cell's rough r²SCAN force constants, by finite differences, in our DFT code (152 atoms): 13,819 s on 8 vCPUs (AMD EPYC).", "the whole cell's rough r²SCAN force constants, by finite differences, in our DFT code (152 atoms): 233 s on one H100."]}